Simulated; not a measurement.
{"property": "nucleation of a metal on a surface: a small cluster, flat against heaped", "metal": "Mg", "atoms": 5, "substrate": "Al(111)", "series": ["Mg clusters on Al(111), by the number of atoms", "Clusters of 5 atoms on Al(111), by the metal", "Clusters of 5 Mg atoms, by the substrate"], "slab": "The slab was cut from the bulk crystal, and its lowest 32 atoms are held. Its cell has 64 atoms.", "method": "Plane-wave PAW DFT, with a dipole correction, a 3×3 k-mesh and 0.15 eV of Gaussian smearing, from which the energies are extrapolated to none. r²SCAN+rVV10 (cutoff 450 eV) chose the structures. RPBE (420 eV) and PBEsol (420 eV) relaxed those again wherever they give a value, with no wider search. Each of these has its own lattice constant. In the DFT code each final energy had a search for lower electronic states with collinear spins, which doesn't try every magnetic order. There is no spin–orbit, zero-point or thermal term, and no vibrations were calculated. The free atom is in each method's lowest state, which needn't be the real atom's.", "search": "The learned potentials PET-MAD-S v1.6.0 and PET-OMat-S v1.0.0 (with D3) relaxed 220 random, grown and altered starts, and any that split or came within 4.3 Å of its periodic image was dropped. r²SCAN+rVV10 at 450 eV on a 2×2 k-mesh shifted off Γ began to relax 10 of their low structures, and went on with 4, of which 3 had the full settings. A potential also chose some of the relaxations' steps, but every structure here ends on DFT's own forces (at most 0.06 eV/Å, or 0.08 in the other relaxed methods).", "definitions": "A cluster is heaped if an atom sits on top of others, or stands over 1.2 Å above one and clearly further from the slab, so an upright one counts. Any other is called flat, and can be tilted, puckered or even three-dimensional. Either may be a saddle. One under which a bond of the slab has parted counts apart, as reacted. Reactions, alloying and defects weren't searched for. But for their difference, the energies are of the lower of flat and heaped, and a positive binding is a gain.", "known_errors": "This method missed our own marks against measurements. In r²SCAN+rVV10, dimers' binding on metals had a median error of 47% (0.09 eV; always guessing the measured median gives 34%), too strong in 6 of 14, with the right sign in 10 of 11 changes over 0.1 eV. Lone atoms' binding, nearly all on metals, had a median error of 26% (0.53 eV; always guessing the measured median gives 15%), too strong in 21 of 26, with the right sign in 48 of 62 changes over 0.1 eV. Whether the flat cluster of six is the lower gave the observed wetting in 50 of 59 pairs, and wrongly said 'wets' in 9 and 'does not wet' in 0, while guessing that metals alone are wetted gets 50. No nitride, silica or passivated face was among these. A search of twice the effort from another seed, on 25 random pairs of this sort, ended over 0.1 eV lower for 8 of 129 structures and as much higher for 1 (by at most 1.2 eV, or 11% of that one's binding against free atoms). It found 6 forms that the first hadn't, and missed 3. With a denser mesh (and a metal one layer thicker) or a wider sheet, the binding per atom of 12 clusters of four against free atoms moved by at most 0.09 eV (2%). Heaped less flat moved by at most 0.11 eV (10% of its mean size), but for one case whose new search missed the lowest heap, by 2.0 eV.", "energies_eV": {"heaped less flat, for the whole cluster (positive if flat is lower)": {"r²SCAN+rVV10": 0.43, "RPBE": 0.3, "PBEsol": 0.43}, "binding per atom, against lone adatoms": {"r²SCAN+rVV10": 0.33, "RPBE": 0.3, "PBEsol": 0.31}, "binding of the last atom, against a lone adatom": {"r²SCAN+rVV10": 0.43, "RPBE": 0.41, "PBEsol": 0.42}, "energy per atom over the bulk metal": {"r²SCAN+rVV10": 0.26, "RPBE": 0.23, "PBEsol": 0.21}, "binding per atom, against free atoms": {"r²SCAN+rVV10": 1.56, "RPBE": 1.11, "PBEsol": 1.51}, "binding against two clusters, of 3 and 2 atoms": {"r²SCAN+rVV10": 0.61, "RPBE": 0.55, "PBEsol": 0.59}}, "agreement_on_the_sign": {"heaped less flat, for the whole cluster (positive if flat is lower)": "all 3 methods agree", "binding per atom, against lone adatoms": "all 3 methods agree"}, "structures_in_r²SCAN+rVV10": {"surface_cell_ang": [[11.28, 0.0], [5.64, 9.77]], "flat": {"shape": "planar", "raised_atoms": 0, "distances_between_neighbours_ang": [3.03, 3.03, 3.05, 3.05, 3.06, 3.08, 3.08], "each_atom's_nearest_in_the_slab_ang": ["Al 2.86, Al 2.91, Al 3.00", "Al 2.94, Al 2.94, Al 3.03", "Al 2.86, Al 2.92, Al 3.00", "Al 2.79, Al 2.92, Al 2.96", "Al 2.79, Al 2.92, Al 2.97"], "heights_over_the_clean_slab's_highest_atom_but_H_ang": [2.4, 2.48, 2.4, 2.35, 2.35], "largest_move_of_a_slab_atom_but_H_ang": 0.06, "atoms'_Hirshfeld_moments_muB": [0.0, 0.0, 0.0, 0.0, 0.0], "moment_of_the_cell_muB": 0.0, "work_function_eV": 3.55, "binding_within_the_cluster_lifted_off_and_frozen_eV": 1.35, "binding_of_that_frozen_cluster_to_the_slab_eV": 6.45, "distance_to_its_periodic_image_ang": 5.2, "atoms_from_its_middle_ang": ["Mg -2.13 0.53 0.01", "Mg 0.95 0.54 0.08", "Mg -0.61 -2.11 0.01", "Mg -0.62 3.16 -0.05", "Mg 2.42 -2.13 -0.05"], "nearest_slab_atoms_ang": ["Al -0.52 4.62 -2.42", "Al 3.74 -2.76 -2.42", "Al -2.00 -2.78 -2.40", "Al -3.41 -0.34 -2.40", "Al -2.00 2.15 -2.42", "Al 0.85 -2.80 -2.42", "Al 2.32 -0.30 -2.37", "Al 0.90 2.15 -2.38", "Al -0.55 -0.32 -2.41"]}, "heaped": {"shape": "three-dimensional", "raised_atoms": 1, "distances_between_neighbours_ang": [2.96, 2.96, 2.96, 2.96, 3.17, 3.18, 3.22, 3.22], "each_atom's_nearest_in_the_slab_ang": ["Al 2.83, Al 2.91, Al 2.97", "Al 2.83, Al 2.91, Al 2.97", "Al 2.83, Al 2.91, Al 2.97", "Al 4.55", "Al 2.83, Al 2.91, Al 2.97"], "heights_over_the_clean_slab's_highest_atom_but_H_ang": [2.38, 2.36, 2.38, 4.28, 2.36], "largest_move_of_a_slab_atom_but_H_ang": 0.06, "atoms'_Hirshfeld_moments_muB": [0.0, 0.0, 0.0, 0.0, 0.0], "moment_of_the_cell_muB": 0.0, "work_function_eV": 3.47, "binding_within_the_cluster_lifted_off_and_frozen_eV": 1.68, "binding_of_that_frozen_cluster_to_the_slab_eV": 5.68, "distance_to_its_periodic_image_ang": 7.0, "atoms_from_its_middle_ang": ["Mg -2.19 -0.57 -0.37", "Mg 0.60 -2.18 -0.39", "Mg -0.60 2.18 -0.37", "Mg 0.01 0.00 1.53", "Mg 2.19 0.57 -0.39"], "nearest_slab_atoms_ang": ["Al 3.58 1.25 -2.75", "Al 0.71 -3.72 -2.75", "Al -0.71 3.72 -2.75", "Al -3.58 -1.25 -2.75", "Al -0.72 -1.23 -2.80", "Al 0.70 1.23 -2.80", "Al 2.13 -1.23 -2.75", "Al -2.14 1.23 -2.73"]}}, "lone_adatom": {"binding_against_the_free_atom_eV": {"r²SCAN+rVV10": 1.23, "RPBE": 0.81, "PBEsol": 1.2}, "in_r²SCAN+rVV10": {"each_atom's_nearest_in_the_slab_ang": ["Al 2.84, Al 2.85, Al 2.85"], "heights_over_the_clean_slab's_highest_atom_but_H_ang": [2.28], "largest_move_of_a_slab_atom_but_H_ang": 0.06, "atoms'_Hirshfeld_moments_muB": [0.0], "moment_of_the_cell_muB": 0.0, "work_function_eV": 3.83}}, "free_atom's_unpaired_electrons": {"r²SCAN+rVV10": 0.0, "RPBE": 0.0, "PBEsol": 0.0}, "bulk_metal_cohesive_energy_eV": {"r²SCAN+rVV10": 1.82, "RPBE": 1.33, "PBEsol": 1.72}, "clean_slab_in_r²SCAN+rVV10": {"work_function_eV": 4.14}, "other_runs": "Those of the lone adatom, the clean slab and the other references are in this pair's record of two atoms, and each smaller cluster's in its own.", "run_times": ["search for a cluster's structures on the learned potential PET-MAD-S v1.6.0 (69 atoms): 458 s on 8 vCPUs (AMD EPYC).", "search for a cluster's structures on the learned potential PET-OMat-S v1.0.0 (69 atoms): 206 s on 8 vCPUs (Intel Xeon).", "r²SCAN+rVV10 points of a first look at a cluster (first steps chosen on PET-MAD-S v1.6.0, corrected to them), in the DFT code, 7 runs (69 atoms): 16 to 23 s each on one H100.", "r²SCAN+rVV10 points of a first look at a cluster (first steps chosen on PET-OMat-S v1.0.0, corrected to them), in the DFT code, 3 runs (69 atoms): 15 s each on one H100.", "r²SCAN+rVV10 points that relax a cluster, with the search for lower states (first steps chosen on PET-OMat-S v1.0.0, corrected to them), in the DFT code, 2 runs (69 atoms): 21 to 24 s each on one H100.", "r²SCAN+rVV10 points that relax a cluster, with the search for lower states (first steps chosen on PET-MAD-S v1.6.0, corrected to them), in the DFT code (69 atoms): 26 s on one H100.", "RPBE points that relax a cluster, with the search for lower states (first steps chosen on PET-MAD-S v1.6.0, corrected to them), in the DFT code (69 atoms): 18 s on one H100.", "PBEsol points that relax a cluster, with the search for lower states (first steps chosen on PET-MAD-S v1.6.0, corrected to them), in the DFT code (69 atoms): 20 s on one H100.", "r²SCAN+rVV10 single points of a cluster lifted off its slab, with the search for lower states, in the DFT code, 2 runs (5 atoms): 11 s each on one H100.", "RPBE points that relax a cluster, with the search for lower states (first steps chosen on PET-OMat-S v1.0.0, corrected to them), in the DFT code (69 atoms): 18 s on one H100.", "PBEsol points that relax a cluster, with the search for lower states (first steps chosen on PET-OMat-S v1.0.0, corrected to them), in the DFT code (69 atoms): 18 s on one H100."]}